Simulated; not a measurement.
{"solid": "HfB12", "about": "A crystal that was calculated as a possible film or rival in conductors' atomic layer deposition. It may be unstable, or no solid at these temperatures. It was relaxed from a database's structure, with no shaking. No other forms were searched, so this needn't be the lowest or the usual one.", "method": "Plane-wave PAW DFT, with no Hubbard U or spin–orbit coupling. rev-vdW-DF2 made the structures, and the other functionals are single points on those. Each energy had a search for lower electronic states, and is extrapolated to no smearing. optB88-vdW is close kin to rev-vdW-DF2, so their agreement shows little, and RPBE has no dispersion, which leaves layered and molecular crystals strained or unbound. Every functional's thermal terms come from rev-vdW-DF2's harmonic phonons (by phonopy), at a fixed volume, with no electronic, magnetic or configurational entropy. Melting, sublimation and other changes of phase are ignored.", "lab_check": "This sort of solid hasn't been checked against measurements here.", "formation_in_eV_an_atom": {"from": "solid Hf and α-boron", "static_energy": {"rev-vdW-DF2": -0.199, "r²SCAN+rVV10": -0.2, "optB88-vdW": -0.197, "RPBE": -0.184}, "agreement_on_that": "The methods agree on the sign, and range over 0.02 eV an atom, or 8% of their mean.", "enthalpy_at_298_K": {"rev-vdW-DF2": -0.201, "r²SCAN+rVV10": -0.203, "optB88-vdW": -0.2, "RPBE": -0.187}, "free_energy_at_200_°C": {"rev-vdW-DF2": -0.211, "r²SCAN+rVV10": -0.213, "optB88-vdW": -0.209, "RPBE": -0.196}, "free_energy_at_300_°C": {"rev-vdW-DF2": -0.213, "r²SCAN+rVV10": -0.215, "optB88-vdW": -0.212, "RPBE": -0.199}, "free_energy_at_400_°C": {"rev-vdW-DF2": -0.216, "r²SCAN+rVV10": -0.217, "optB88-vdW": -0.214, "RPBE": -0.201}}, "in_rev-vdW-DF2": {"space_group": "Fm-3m (225)", "volume_in_Å³_an_atom": 7.71, "shortest_distances_in_Å": {"B–B": 1.672, "B–Hf": 2.738}, "structure": {"cell": {"a_Å": 5.215, "b_Å": 5.215, "c_Å": 5.215, "alpha": 60.0, "beta": 60.0, "gamma": 60.0}, "fractional_positions": "Hf 0.0000 0.0000 0.0000; B 0.5000 0.8397 0.5000; B 0.8397 0.5000 0.5000; B 0.5000 0.8397 0.1603; B 0.1603 0.5000 0.8397; B 0.8397 0.5000 0.1603; B 0.5000 0.5000 0.8397; B 0.1603 0.8397 0.5000; B 0.5000 0.1603 0.8397; B 0.5000 0.5000 0.1603; B 0.8397 0.1603 0.5000; B 0.1603 0.5000 0.5000; B 0.5000 0.1603 0.5000"}, "phonons": {"atoms_in_the_supercell": 78, "highest_in_cm⁻¹_with_no_LO–TO_splitting": 1101, "zero_point_energy_in_eV_an_atom": 0.116, "entropy_at_298_K_in_J/K_a_mole_of_formula_units": 135.8}}, "run_times": ["rev-vdW-DF2 relaxation of a crystal (13 atoms): 8 s on 16 vCPUs (Intel Xeon).", "rev-vdW-DF2 single point, with a search for lower electronic states (13 atoms): 10 s on 16 vCPUs (AMD EPYC).", "r²SCAN+rVV10 single point, with a search for lower electronic states (13 atoms): 13 s on 16 vCPUs (Intel Xeon).", "optB88-vdW single point, with a search for lower electronic states (13 atoms): 16 s on 16 vCPUs (Intel Xeon).", "RPBE single point, with a search for lower electronic states (13 atoms): 7 s on 16 vCPUs (AMD EPYC).", "rev-vdW-DF2 forces for phonopy's finite displacements, in the DFT code (78 atoms): 164 s on 16 vCPUs (AMD EPYC)."]}